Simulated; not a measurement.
{"formula": "Ra2ZrSnO6", "space_group": "Fm-3m", "property": "effective masses", "method": {"name": "r²SCAN without spin–orbit coupling or phonons, as the bare bands' conductivity masses, averaged over each edge's carriers at 300 K", "program": "The DFT code and BoltzTraP2 26.3.1", "known_error": "In our tests against HSE06 with spin–orbit coupling, r²SCAN's mean masses were 8% off for the electrons of 12 semiconductors and 13% off for the holes of nine, which were mostly too light."}, "notes": ["The distance to the next band is the least at one k-point, among the states within 0.1 eV of the edge.", "The remaining notes are on the crystal's structure and ground state.", "Nearly all the compounds of Ra from which the hull is built are copies of like elements' compounds, so a missing competing phase is likelier than usual.", "The gap in r²SCAN is typically 20 to 30% too narrow, by our tests."], "structure": {"cell": {"a": 8.42}, "sites": [["Ra", "8c", 0.25, 0.25, 0.25], ["Zr", "4a", 0, 0, 0], ["Sn", "4b", 0.5, 0.5, 0.5], ["O", "24e", 0.2512, 0, 0]], "relaxed_in": "r²SCAN", "starting_structure": "a guess, made by putting other elements into another crystal's structure, with its cell estimated from like compounds, by learned potentials and a fit to DFT's volumes"}, "values": {"electron_mass_mₑ": 0.47, "electron_density_of_states_mass_mₑ": 0.95, "effective_density_of_conduction_states_at_300_K_per_cm3": 2.3e+19, "conduction_bottom_at": "X", "distance_to_the_next_conduction_band_eV": 0.69, "hole_mass_mₑ": 2.3, "hole_density_of_states_mass_mₑ": 9.7, "effective_density_of_valence_states_at_300_K_per_cm3": 7.6e+20, "valence_top_at": "Γ", "distance_to_the_next_valence_band_eV": 0.0}, "ground_state": {"method": "r²SCAN", "program": "dft", "energy_above_hull_meV_per_atom": 0, "magnetic_order": "none"}, "notes_on_the_results": {"notes": ["Three bands meet at the valence top, to within 5 meV."]}, "run_times": {"this_property": ["r²SCAN single point with band energies, 4 runs (10 atoms, 4×4×4 k-mesh): from 2 s (bands at 1 k-point) to 10 s (bands at 116 k-points) on 4 vCPUs (AMD EPYC), summing to 18 s.", "r²SCAN single point with band energies, 3 runs (10 atoms, 4×4×4 k-mesh): from 9 s to 14 s (both of those: bands at 320 k-points) on 16 vCPUs, summing to 34 s.", "BoltzTraP2, band interpolation and Boltzmann transport (10 atoms, 7 bands, 365 irreducible k-points): 21 s on 4 vCPUs (Intel Xeon).", "Together these used 12 vCPU-minutes."]}}